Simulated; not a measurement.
{"formula": "Zr3BBi", "space_group": "Cmcm", "property": "Bader charges", "method": {"name": "r²SCAN, with Bader's analysis of the density", "program": "our DFT code", "known_error": "In our tests on over 100 crystals, our DFT code's and VASP's mean charges of an element differed by 0.01 e in the median, and by about 0.3 e at most, in perchlorates, where our DFT code's match a calculation with all the electrons."}, "notes": ["A Bader charge is not an oxidation state: in a salt it's usually smaller, and in an alloy it also counts how the atoms share the space.", "Our own script averages the atoms' charges, and gives any maximum of the density on a bond between two like atoms of a non-metal or metalloid to those atoms.", "Electrons between the atoms, as in an electride, count as an atom's unless the density has a maximum there.", "The values leave out spin–orbit coupling."], "structure": {"cell": {"a": 3.704, "b": 11.691, "c": 9.368}, "sites": [["Zr", "4c", 0, 0.0434, 0.25], ["Zr", "8f", 0, 0.3724, 0.0443], ["B", "4a", 0, 0, 0], ["Bi", "4c", 0, 0.7508, 0.25]], "relaxed_in": "r²SCAN", "starting_structure": "a guess, made by putting other elements into another crystal's structure, and relaxing or resizing it with learned potentials"}, "values": {"mean_charges_e": {"Zr": 1.27, "B": -2.22, "Bi": -1.59}, "mean_basin_volumes_Å3": {"Zr": 16.9, "B": 18.1, "Bi": 32.6}}, "ground_state": {"method": "r²SCAN", "program": "our DFT code", "energy_above_hull_meV_per_atom": 0, "magnetic_order": "none"}, "run_times": {"this_property": ["Our DFT code, r²SCAN single point with Bader charges (10 atoms, 432 k-points): 33 s on 4 vCPUs (AMD EPYC)."]}}